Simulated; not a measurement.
{"material": "Fm-3m ScS(100) on P4/nmm BaHfN₂(001)", "family": "metals on semiconductors and insulators", "design": {"substrate": "BaHfN2", "film": "ScS", "fit": 1}, "method": "One abrupt interface between two stoichiometric slabs in vacuum, at 0 K, with the film strained to the substrate. Indices are on the axes of each space group's standard setting. Each crystal was relaxed beforehand in r²SCAN+rVV10 in VASP. The learned potential PET-MAD ranked its faces and endings, and with D3 chose the arrangement, and but for magnetic metals and some other magnets set the film's thinning and inner displacements and each slab's far face, which DFT holds as they are. r²SCAN+rVV10 in our DFT code (PAW, 480 eV, dipole correction) relaxed up to 6 Å on each side of the interface, and the same atoms of each slab alone, for up to three pairs of endings. The values are those of the pair with the highest work of separation less the cost of its two cuts, which is the potential's less what the bare slabs gain in DFT. Band edges are those of the unstrained bulk crystals in HSE06, plus any spin–orbit shift from r²SCAN in VASP, lined up by the atoms' potentials in each slab's middle, and followed to the interface along any field there.", "check_against_measurements": {"summary": "The barriers were compared with published measurements on 249 pairs, whatever face was measured and with a pair's two barriers related by its measured gap, and were 0.45 eV off for electrons and 0.53 for holes (root mean square), with the largest misses on wide gaps. Their differences between two substrates under one metal beat predicting none, though for electrons only narrowly without the gaps of over 5 eV, but those between two metals on one substrate didn't: they were 0.44 eV off against 0.38, though 70% of those measured at 0.2 eV or more had the right sign. The works were compared with those of 62 pairs, mostly from liquid drops on ceramics or glass and then raised by 28% (the median by which the solid metals' calculated surface energies exceed their liquids' measured surface tensions), and were 0.76 J/m² too high on average, most of all on nitrides, SiC and diamond, and their differences were worse than predicting none (1.04 against 0.54 J/m²). The dipole is unchecked. Where two metals' barriers were calculated to differ by 0.65 eV or more, the measured difference was typically a third of that, so a ranking of metals is the calculation's, and may not hold in real contacts. The 25 electron barriers that were calculated at 0.6 eV or less, with 1.5 eV or more for holes, were 0.5 eV too low on average. About a fifth of the library was added after this comparison: most of its magnets, ordered alloys and semimetals, every crystal of over 24 atoms, and those with Pr, Nd or a noble gas. Eleven electron barriers with those metals, seven of them Cr's, were then 0.77 eV off, or 0.43 without Cr on BN, which was 2.2 eV too low. Three more were stopped unfinished.", "properties": {"electron barrier": {"bar": "missed, with an error in a change of substrate of 0.63 eV, against a bar of 0.40 and 1.31 for predicting no change", "least_change_taken_as_resolved": "0.65 eV"}, "hole barrier": {"bar": "missed, with an error in a change of substrate of 0.80 eV, against a bar of 0.40 and 1.71 for predicting no change", "least_change_taken_as_resolved": "0.8 eV"}}, "failed": {"a barrier's change between two metals on one substrate": "an error of 0.44 eV, against a bar of 0.40 and 0.38 for predicting no change", "work of separation": "an error in a change of 1.04 J/m², against a bar of 0.45 and 0.54 for predicting no change"}}, "warnings": ["Nothing tests how far the two crystals would react in time, or whether this interface could be grown. Other faces, endings or oxygen contents can give very different values."], "caution": "Some of these results are doubtful; see the notes after them.", "substrate": {"formula": "BaHfN2", "space_group": "P4/nmm", "lattice_lengths_A": [4.123, 4.123, 8.356], "face": "(001)", "cells_in_the_ending": 1, "outer_planes_before_relaxing": "BaN, Hf at 2.2 Å, N₂ at 2.9 Å", "on_the_relaxed_bare_face": "each element's outermost atom lies at a depth of 0.0 Å for Ba, 0.3 Å for N and 2.2 Å for Hf", "hse06_gap_eV": 2.14, "r2scan_rvv10_gap_without_spin_orbit_coupling_eV": 1.6, "spin_orbit_coupling_included": true, "bare_ionisation_energy_eV": 2.51, "bare_electron_affinity_eV": 0.37}, "film": {"formula": "ScS", "space_group": "Fm-3m", "lattice_lengths_A": [5.205, 5.205, 5.205], "face": "(100)", "cells_in_the_ending": 1, "outer_planes_before_relaxing": "ScS, ScS at 2.6 Å", "on_the_relaxed_bare_face": "each element's outermost atom lies at a depth of 0.0 Å for S and 0.3 Å for Sc", "note": "The lattice lengths are the unstrained crystal's, and the bare levels the strained film's.", "bare_work_function_eV": 2.7}, "fit": "5 cells of ScS(100) on 4 of BaHfN₂(001), with [031] along [100], in 68.0 Å² and 146 atoms; the film is strained by +0.2% and +0.2% in the plane and +0.2% along its normal", "values": {"electron_barrier_eV": 0.57, "hole_barrier_eV": 1.57, "work_of_separation_J_per_m2": 0.66, "shortest_distance_across_A": 2.02, "interface_dipole_eV": 1.76}, "standard_errors": {}, "definitions": {"electron_barrier_eV": "The substrate's conduction edge less the Fermi level.", "hole_barrier_eV": "The Fermi level less the substrate's valence edge.", "work_of_separation_J_per_m2": "The energy to part the interface into two relaxed slabs, with the film still strained.", "shortest_distance_across_A": "The shortest distance between an atom of the substrate and one of the film.", "interface_dipole_eV": "How far joining raises the film's levels against the substrate's, from where a common vacuum level puts them."}, "search": ["the learned potential PET-MAD, with D3's dispersion, relaxed 32 placings, and has a work of separation of 0.64 J/m² for this one", "BaHfN₂ ends, before relaxing and in one cell of its face, in BaN, Hf at 2.2 Å, N₂ at 2.9 Å", "ScS ends, before relaxing and in one cell of its face, in ScS, ScS at 2.6 Å"], "other_endings": [], "bonding": "shortest distance across 2.02 Å (Sc–N, the film's atom first); contacts within 1.17 times their covalent radii and 0.7 Å of both atoms' shortest: Sc–N 1.5 per nm² at 2.02 Å, S–Ba 5.9 per nm² at 3.22–3.24 Å, Sc–Ba 5.9 per nm² at 3.70–3.72 Å", "structure": {"cell_A": [[8.246, 0.0, 0.0], [0.0, 8.246, 0.0], [0.0, 0.0, 50.4]], "symbols": "Ba N Hf N N Hf N Ba Ba N Hf N N Hf N Ba Ba N Hf N N Hf N Ba Ba N Hf N N Hf N Ba Ba N Hf N N Hf N Ba Ba N Hf N N Hf N Ba Ba N Hf N N Hf N Ba Ba N Hf N N Hf N Ba Ba N Hf N N Hf N Ba Ba N Hf N N Hf N Ba Ba N Hf N N Hf N Ba Ba N Hf N N Hf N Ba Sc S Sc S Sc S Sc S Sc S Sc S Sc S Sc S Sc S Sc S Sc S Sc S Sc S Sc S Sc S Sc S Sc S Sc S Sc S Sc S Sc S Sc S Sc S Sc S Sc S", "substrate_atoms": 96, "positions_from_the_learned_potential_A": [[0.0, 2.06, 7.04], [2.05, 8.24, 7.38], [2.06, 8.24, 9.35], [0.0, 8.24, 10.07], [2.06, 2.06, 10.07], [0.0, 2.06, 10.78], [0.0, 2.06, 12.76], [2.06, 0.0, 12.98], [0.0, 2.06, 15.51], [2.06, 0.0, 15.73], [2.06, 0.0, 17.71], [0.0, 0.0, 18.42], [2.06, 2.06, 18.42], [0.0, 2.06, 19.13], [0.0, 2.06, 21.11], [2.06, 0.0, 21.33], [0.0, 2.06, 23.86], [2.06, 0.0, 24.08], [2.09, 8.23, 26.06], [0.01, 8.23, 26.69], [2.08, 2.07, 26.7], [0.0, 2.06, 27.35], [8.25, 2.07, 29.28], [1.79, 8.19, 29.74], [0.0, 6.18, 7.04], [2.05, 4.12, 7.38], [2.06, 4.12, 9.35], [0.0, 4.12, 10.07], [2.06, 6.18, 10.07], [0.0, 6.18, 10.78], [0.0, 6.18, 12.76], [2.06, 4.12, 12.98], [0.0, 6.18, 15.51], [2.06, 4.12, 15.73], [2.06, 4.12, 17.71], [0.0, 4.12, 18.42], [2.06, 6.18, 18.42], [0.0, 6.18, 19.13], [0.0, 6.18, 21.11], [2.06, 4.12, 21.33], [0.0, 6.18, 23.86], [2.06, 4.12, 24.08], [2.08, 4.15, 26.06], [8.24, 4.15, 26.7], [2.11, 6.19, 26.87], [8.25, 6.19, 27.46], [8.23, 6.21, 29.39], [2.12, 3.83, 29.73], [4.13, 2.06, 7.04], [6.18, 8.24, 7.38], [6.18, 8.24, 9.35], [4.12, 8.24, 10.07], [6.19, 2.06, 10.07], [4.12, 2.06, 10.78], [4.12, 2.06, 12.76], [6.18, 0.0, 12.98], [4.12, 2.06, 15.51], [6.18, 0.0, 15.73], [6.18, 0.0, 17.71], [4.12, 0.0, 18.42], [6.18, 2.06, 18.42], [4.12, 2.06, 19.13], [4.12, 2.06, 21.11], [6.18, 0.0, 21.33], [4.12, 2.06, 23.86], [6.18, 0.0, 24.08], [6.17, 8.22, 26.06], [4.13, 8.2, 26.87], [6.17, 2.06, 26.69], [4.13, 2.06, 27.46], [4.13, 2.07, 29.39], [6.15, 0.28, 29.73], [4.13, 6.18, 7.04], [6.18, 4.12, 7.38], [6.18, 4.12, 9.35], [4.12, 4.12, 10.07], [6.19, 6.18, 10.07], [4.12, 6.18, 10.78], [4.12, 6.18, 12.76], [6.18, 4.12, 12.98], [4.12, 6.18, 15.51], [6.18, 4.12, 15.73], [6.18, 4.12, 17.71], [4.12, 4.12, 18.42], [6.18, 6.18, 18.42], [4.12, 6.18, 19.13], [4.12, 6.18, 21.11], [6.18, 4.12, 21.33], [4.12, 6.18, 23.86], [6.18, 4.12, 24.08], [6.16, 4.14, 26.06], [4.12, 4.18, 26.86], [6.13, 6.18, 26.86], [4.12, 6.19, 27.66], [4.12, 6.18, 29.8], [6.47, 4.17, 29.73], [7.44, 7.8, 43.06], [6.61, 5.32, 43.36], [6.61, 5.32, 40.68], [7.43, 7.8, 40.6], [7.43, 7.8, 38.06], [6.61, 5.33, 38.06], [6.62, 5.31, 35.42], [7.43, 7.79, 35.53], [7.49, 7.78, 33.09], [6.55, 5.31, 32.73], [0.84, 4.5, 43.06], [0.01, 2.02, 43.36], [0.01, 2.02, 40.68], [0.84, 4.5, 40.6], [0.84, 4.5, 38.06], [0.01, 2.03, 38.06], [0.02, 2.02, 35.38], [0.84, 4.5, 35.54], [0.78, 4.5, 33.1], [0.01, 2.02, 32.69], [4.14, 6.15, 43.06], [3.31, 3.67, 43.36], [3.31, 3.67, 40.68], [4.13, 6.15, 40.6], [4.14, 6.15, 38.06], [3.31, 3.68, 38.06], [3.3, 3.67, 35.42], [4.14, 6.15, 35.43], [4.13, 6.16, 31.84], [3.3, 3.74, 32.73], [5.79, 2.85, 43.06], [4.96, 0.38, 43.36], [4.96, 0.38, 40.68], [5.78, 2.85, 40.6], [5.79, 2.85, 38.06], [4.96, 0.38, 38.06], [4.97, 0.38, 35.42], [5.78, 2.85, 35.53], [5.78, 2.79, 33.09], [4.97, 0.32, 32.72], [2.49, 1.2, 43.06], [1.66, 6.97, 43.36], [1.66, 6.97, 40.68], [2.49, 1.2, 40.6], [2.49, 1.21, 38.06], [1.66, 6.98, 38.06], [1.66, 6.98, 35.42], [2.49, 1.2, 35.54], [2.5, 1.26, 33.1], [1.72, 6.98, 32.73]], "relaxed_positions_A": [[0.0, 2.06, 7.04], [2.05, 8.24, 7.38], [2.06, 8.24, 9.35], [0.0, 8.24, 10.07], [2.06, 2.06, 10.07], [0.0, 2.06, 10.78], [0.0, 2.06, 12.76], [2.06, 0.0, 12.98], [0.0, 2.06, 15.51], [2.06, 0.0, 15.73], [2.06, 0.0, 17.71], [0.0, 0.0, 18.42], [2.06, 2.06, 18.42], [0.0, 2.06, 19.13], [0.0, 2.06, 21.11], [2.06, 0.0, 21.33], [0.0, 2.06, 23.86], [2.06, 0.0, 24.08], [2.08, 8.23, 26.06], [0.01, 8.23, 26.69], [2.08, 2.07, 26.69], [0.0, 2.06, 27.35], [8.25, 2.06, 29.29], [1.77, 8.19, 29.75], [0.0, 6.18, 7.04], [2.05, 4.12, 7.38], [2.06, 4.12, 9.35], [0.0, 4.12, 10.07], [2.06, 6.18, 10.07], [0.0, 6.18, 10.78], [0.0, 6.18, 12.76], [2.06, 4.12, 12.98], [0.0, 6.18, 15.51], [2.06, 4.12, 15.73], [2.06, 4.12, 17.71], [0.0, 4.12, 18.42], [2.06, 6.18, 18.42], [0.0, 6.18, 19.13], [0.0, 6.18, 21.11], [2.06, 4.12, 21.33], [0.0, 6.18, 23.86], [2.06, 4.12, 24.08], [2.08, 4.14, 26.06], [8.24, 4.14, 26.69], [2.11, 6.19, 26.84], [8.24, 6.19, 27.45], [8.23, 6.2, 29.38], [2.12, 3.82, 29.75], [4.13, 2.06, 7.04], [6.18, 8.24, 7.38], [6.18, 8.24, 9.35], [4.12, 8.24, 10.07], [6.19, 2.06, 10.07], [4.12, 2.06, 10.78], [4.12, 2.06, 12.76], [6.18, 0.0, 12.98], [4.12, 2.06, 15.51], [6.18, 0.0, 15.73], [6.18, 0.0, 17.71], [4.12, 0.0, 18.42], [6.18, 2.06, 18.42], [4.12, 2.06, 19.13], [4.12, 2.06, 21.11], [6.18, 0.0, 21.33], [4.12, 2.06, 23.86], [6.18, 0.0, 24.08], [6.17, 8.23, 26.05], [4.13, 8.2, 26.84], [6.17, 2.06, 26.69], [4.12, 2.06, 27.45], [4.13, 2.06, 29.38], [6.14, 0.28, 29.75], [4.13, 6.18, 7.04], [6.18, 4.12, 7.38], [6.18, 4.12, 9.35], [4.12, 4.12, 10.07], [6.19, 6.18, 10.07], [4.12, 6.18, 10.78], [4.12, 6.18, 12.76], [6.18, 4.12, 12.98], [4.12, 6.18, 15.51], [6.18, 4.12, 15.73], [6.18, 4.12, 17.71], [4.12, 4.12, 18.42], [6.18, 6.18, 18.42], [4.12, 6.18, 19.13], [4.12, 6.18, 21.11], [6.18, 4.12, 21.33], [4.12, 6.18, 23.86], [6.18, 4.12, 24.08], [6.17, 4.14, 26.06], [4.12, 4.17, 26.84], [6.14, 6.18, 26.84], [4.12, 6.18, 27.63], [4.13, 6.17, 29.78], [6.48, 4.17, 29.74], [7.43, 7.8, 43.11], [6.61, 5.32, 43.42], [6.61, 5.32, 40.73], [7.43, 7.8, 40.65], [7.43, 7.8, 38.11], [6.61, 5.33, 38.11], [6.62, 5.31, 35.4], [7.43, 7.8, 35.58], [7.45, 7.76, 33.13], [6.55, 5.32, 32.76], [0.84, 4.5, 43.11], [0.01, 2.03, 43.42], [0.01, 2.03, 40.73], [0.83, 4.5, 40.65], [0.84, 4.5, 38.11], [0.01, 2.03, 38.11], [0.01, 2.03, 35.41], [0.84, 4.51, 35.58], [0.82, 4.54, 33.14], [0.01, 2.03, 32.74], [4.14, 6.15, 43.11], [3.31, 3.68, 43.42], [3.31, 3.67, 40.73], [4.13, 6.15, 40.65], [4.13, 6.15, 38.11], [3.31, 3.68, 38.11], [3.29, 3.67, 35.4], [4.13, 6.15, 35.5], [4.13, 6.17, 31.8], [3.3, 3.73, 32.76], [5.78, 2.85, 43.11], [4.96, 0.38, 43.42], [4.96, 0.38, 40.73], [5.78, 2.85, 40.65], [5.78, 2.86, 38.11], [4.96, 0.38, 38.11], [4.98, 0.39, 35.4], [5.78, 2.86, 35.58], [5.74, 2.84, 33.13], [4.97, 0.33, 32.76], [2.49, 1.2, 43.11], [1.66, 6.97, 43.42], [1.66, 6.97, 40.73], [2.48, 1.2, 40.65], [2.49, 1.21, 38.11], [1.66, 6.98, 38.11], [1.65, 7.0, 35.4], [2.49, 1.2, 35.58], [2.53, 1.23, 33.13], [1.71, 6.99, 32.76]], "largest_force_eV_per_A": 0.016}, "notes_on_the_results": {"known_limit": "Against measurements of liquid metals on crystals with a gap, this method's works of separation did worse than predicting no change. They are those of ideal, clean faces, and can be many times the measured ones, above all on diamond, SiC and nitrides. ", "warnings": ["The slab of BaHfN₂ carries a field, by which its levels are put 0.27 eV lower at the interface than in its middle. The values are less sure for that."]}, "run_times": ["structure search with the learned potential PET-MAD and D3 (146 atoms): 188 s on 16 vCPUs (AMD EPYC).", "r²SCAN+rVV10 potentials and edges of a bulk crystal in our DFT code (8 atoms): 6 s on 16 vCPUs (AMD EPYC).", "HSE06 band edges of a bulk crystal in our DFT code (8 atoms): 8 s on 16 vCPUs (Intel Xeon).", "r²SCAN+rVV10 relaxation of a slab in our DFT code (146 atoms): 1,381 s on 16 vCPUs (AMD EPYC).", "r²SCAN+rVV10 single point of a slab in our DFT code (146 atoms): 5,691 s on 16 vCPUs (AMD EPYC).", "r²SCAN+rVV10 relaxation of a slab in our DFT code, 2 runs (50 to 96 atoms): 29 to 151 s each on 16 vCPUs (AMD EPYC).", "r²SCAN+rVV10 single point of a slab in our DFT code, 2 runs (50 to 96 atoms): 23 to 174 s each on 16 vCPUs (Intel Xeon)."]}